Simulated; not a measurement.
{"formula": "CaBi4Ti4O15", "space_group": "Cmc2_1", "property": "band gap", "method": {"name": "HSE06, without phonons or spin–orbit coupling, but for the values that name the coupling", "program": "dft", "known_error": "In our tests on 25 oxides of early transition metals to which it gave 2 to 4 eV, HSE06 missed the measured gap, mostly an edge of absorption, by 0.4 eV on average, and was usually too wide."}, "notes": ["The change that spin–orbit coupling makes to the gap is from HSE06 made self-consistent with it.", "HSE06's band edges weren't searched for again with the coupling, so its gap with that may really be narrower.", "Coordinates of k are in the reciprocal axes of the conventional cell."], "caution": "The crystal's structure or ground state is in some doubt; see the notes after the results.", "values": {"band_gap_eV": 3.95, "gap_type": "indirect", "valence_top_at": "zone-boundary point k = (0.5, 0.5, 0.5)", "conduction_bottom_at": "Γ", "least_direct_gap_eV": 4.04, "least_direct_gap_at": "zone-boundary point k = (1, 0, 0)", "band_gap_with_spin_orbit_eV": 3.56, "least_direct_gap_with_spin_orbit_eV": 3.66}, "measured": ["Measured: band gap 3.36 eV."], "structure": {"cell": {"a": 40.844, "b": 5.415, "c": 5.464}, "sites": [["Ca", "4a", 0, 0.2398, -0.0003], ["Bi", "8b", 0.1012, 0.2452, 0.0219], ["Bi", "8b", 0.2188, 0.2723, 0.0447], ["Ti", "8b", 0.046, 0.2549, 0.4756], ["Ti", "8b", 0.1511, 0.2508, 0.4742], ["O", "4a", 0, 0.3292, 0.4262], ["O", "8b", 0.0385, 0.0395, 0.7285], ["O", "8b", 0.0528, 0.4534, 0.1484], ["O", "8b", 0.0934, 0.1864, 0.4277], ["O", "8b", 0.1369, 0.4862, 0.7195], ["O", "8b", 0.1467, 0.0318, 0.1765], ["O", "8b", 0.1936, 0.3063, 0.4648], ["O", "8b", 0.2501, 0.4895, 0.7676]], "relaxed_in": "r²SCAN", "starting_structure": "a guess, made by putting other elements into another crystal's structure, and relaxing or resizing it with learned potentials"}, "ground_state": {"method": "r²SCAN", "program": "dft", "energy_above_hull_meV_per_atom": 0, "band_gap_eV": 2.89, "band_gap_with_spin_orbit_eV": 2.74, "magnetic_order": "none"}, "notes_on_the_results": {"notes": ["The remaining notes are on the crystal's structure and ground state.", "The ground state's band edges weren't searched for again with spin–orbit coupling, so its gap with that may be too wide."]}, "run_times": {"this_property": ["HSE06 single point with band energies (48 atoms, 25 k-points, bands at 7 k-points): 2.5 min on 32 vCPUs (Intel Xeon).", "HSE06 single point with band energies (48 atoms, 9 k-points, bands at 3 k-points): 91 s on 16 vCPUs (Intel Xeon).", "HSE06+SOC single point with band energies (48 atoms, 9 k-points, bands at 3 k-points): 17 min on 32 vCPUs (Intel Xeon).", "Together these used 11 vCPU-hours."]}}